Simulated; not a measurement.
{"material": "Fm-3m SrF₂(111) on P2₁/m V₂O₅(001)", "family": "junctions of semiconductors and insulators", "design": {"substrate": "V2O5", "film": "SrF2", "fit": 1}, "method": "One abrupt interface between two stoichiometric slabs in vacuum, at 0 K, with the film strained to the substrate. Indices are on the axes of each space group's standard setting. Each crystal was relaxed beforehand in r²SCAN+rVV10 in VASP. The learned potential PET-MAD ranked its faces and endings, and with D3 chose the arrangement, and but for magnetic metals and some other magnets set the film's thinning and inner displacements and each slab's far face, which DFT holds as they are. r²SCAN+rVV10 in our DFT code (PAW, 480 eV, dipole correction) relaxed up to 6 Å on each side of the interface, and the same atoms of each slab alone, for up to three pairs of endings. The values are those of the pair with the highest work of separation less the cost of its two cuts, which is the potential's less what the bare slabs gain in DFT. Band edges are those of the unstrained bulk crystals in HSE06, plus any spin–orbit shift from r²SCAN in VASP, lined up by the atoms' potentials in each slab's middle, and followed to the interface along any field there.", "check_against_measurements": {"summary": "The valence offsets were compared with published measurements on 103 pairs, whatever face was measured, and the conduction offsets on 40, many of them derived from measured gaps. They were 0.91 and 0.93 eV off (root mean square). Half of the valence offsets were within 0.38 eV, but 19 missed by over 1 eV, and the worst by 3.9 eV. Sorted afterwards, those with a face that is said to be made neutral by a partly filled plane, or with a warning of a field, did no better than predicting no change, and those with a gap of over 6 eV were about 1.2 eV off. The work and the dipole are unchecked. About a fifth of the library was added after this comparison: most of its magnets, ordered alloys and semimetals, every crystal of over 24 atoms, and those with Pr, Nd or a noble gas.", "properties": {"valence offset": {"bar": "missed, with a mean error in a change of 0.92 eV, against a bar of 0.35 and 1.76 for predicting no change", "least_change_taken_as_resolved": "0.95 eV"}, "conduction offset": {"bar": "missed, with a mean error in a change of 0.70 eV, against a bar of 0.35 and 1.42 for predicting no change", "least_change_taken_as_resolved": "0.95 eV"}}}, "known_limit": "Our DFT code often warns that a k-mesh, which is shifted off Γ, lacks the crystal's symmetry. For 107 bulk crystals with that warning, the HSE06 gaps were within 0.1 eV of VASP's. Its effect on the slabs is untested.", "warnings": ["Nothing tests how far the two crystals would react in time, or whether this interface could be grown. Other faces, endings or oxygen contents can give very different values."], "substrate": {"formula": "V2O5", "space_group": "P2_1/m", "lattice_lengths_A": [6.248, 3.549, 6.996], "face": "(001)", "cells_in_the_ending": 1, "outer_planes_before_relaxing": "O, VO at 1.5 Å, O₂ at 2.2 Å, V at 2.8 Å", "on_the_relaxed_bare_face": "each element's outermost atom lies at a depth of 0.0 Å for O and 1.5 Å for V", "hse06_gap_eV": 2.83, "r2scan_rvv10_gap_without_spin_orbit_coupling_eV": 1.75, "spin_orbit_coupling_included": false, "bare_ionisation_energy_eV": 9.77, "bare_electron_affinity_eV": 6.94}, "film": {"formula": "SrF2", "space_group": "Fm-3m", "lattice_lengths_A": [5.774, 5.774, 5.774], "face": "(111)", "cells_in_the_ending": 1, "outer_planes_before_relaxing": "F, Sr at 0.8 Å, F at 1.7 Å", "on_the_relaxed_bare_face": "each element's outermost atom lies at a depth of 0.0 Å for F and 0.8 Å for Sr", "note": "The lattice lengths are the unstrained crystal's, and the bare levels the strained film's.", "hse06_gap_eV": 9.07, "r2scan_rvv10_gap_without_spin_orbit_coupling_eV": 7.5, "spin_orbit_coupling_included": true, "bare_ionisation_energy_eV": 9.39, "bare_electron_affinity_eV": 0.32}, "fit": "3 cells of SrF₂(111) on 2 of V₂O₅(001), with [11-2] along [010], in 44.4 Å² and 138 atoms; the film is strained by +2.0% and +0.4% in the plane and −1.0% along its normal", "values": {"valence_offset_eV": 0.65, "conduction_offset_eV": 6.88, "work_of_separation_J_per_m2": 0.22, "shortest_distance_across_A": 2.71, "interface_dipole_eV": 0.27, "alignment": "staggered (type II), with the lower conduction edge in V₂O₅ and the higher valence edge in SrF₂"}, "standard_errors": {}, "definitions": {"valence_offset_eV": "The film's valence edge less the substrate's.", "conduction_offset_eV": "The film's conduction edge less the substrate's.", "work_of_separation_J_per_m2": "The energy to part the interface into two relaxed slabs, with the film still strained.", "shortest_distance_across_A": "The shortest distance between an atom of the substrate and one of the film.", "interface_dipole_eV": "How far joining raises the film's levels against the substrate's, from where a common vacuum level puts them."}, "search": ["the learned potential PET-MAD, with D3's dispersion, relaxed 32 placings, and has a work of separation of 0.38 J/m² for this one", "V₂O₅ ends, before relaxing and in one cell of its face, in O, VO at 1.5 Å, O₂ at 2.2 Å, V at 2.8 Å", "SrF₂ ends, before relaxing and in one cell of its face, in F, Sr at 0.8 Å, F at 1.7 Å"], "other_endings": [], "bonding": "shortest distance across 2.71 Å (F–O, the film's atom first); contacts within 1.17 times their covalent radii and 0.7 Å of both atoms' shortest: Sr–O 4.5 per nm² at 2.80–2.87 Å", "structure": {"cell_A": [[-7.098, 0.0, 0.0], [-3.549, -6.248, 0.0], [0.0, 0.0, 56.0]], "symbols": "O O V O O V O O V O O V O O O O V O O V O O V O O V O O O O V O O V O O V O O V O O O O V O O V O O V O O V O O O O V O O V O O V O O V O O O O V O O V O O V O O V O O F Sr F F Sr F F Sr F F Sr F F Sr F F Sr F F Sr F F Sr F F Sr F F Sr F F Sr F F Sr F F Sr F F Sr F F Sr F F Sr F F Sr F F Sr F", "substrate_atoms": 84, "positions_from_the_learned_potential_A": [[-4.43, -4.37, 7.57], [-4.44, -0.36, 8.95], [-4.43, -4.76, 9.07], [-6.21, -4.74, 9.68], [-4.44, -2.87, 9.81], [-4.44, -1.34, 10.37], [-6.21, -1.04, 10.83], [-4.44, -5.43, 11.31], [-6.21, -5.11, 11.76], [-6.21, -3.58, 12.28], [-4.44, -1.72, 12.46], [-6.21, -1.68, 13.06], [-6.21, -6.1, 13.19], [-4.44, -4.3, 14.56], [-6.21, -2.1, 14.57], [-4.44, -0.3, 15.94], [-4.44, -4.69, 16.08], [-6.21, -4.69, 16.68], [-4.44, -2.82, 16.84], [-4.44, -1.27, 17.37], [-6.21, -0.96, 17.84], [-4.44, -5.4, 18.28], [-6.21, -5.09, 18.75], [-6.21, -3.54, 19.28], [-4.44, -1.67, 19.44], [-6.21, -1.67, 20.04], [-6.21, -6.06, 20.18], [-4.44, -4.26, 21.55], [-6.21, -2.06, 21.56], [-4.44, -0.23, 22.95], [-4.43, -4.64, 23.06], [-6.21, -4.62, 23.68], [-4.44, -2.75, 23.83], [-4.44, -1.22, 24.36], [-6.21, -0.91, 24.83], [-4.43, -5.29, 25.31], [-6.21, -4.97, 25.72], [-6.21, -3.44, 26.26], [-4.43, -1.57, 26.43], [-6.2, -1.54, 27.02], [-6.2, -5.94, 27.17], [-6.18, -2.03, 28.51], [-7.98, -4.37, 7.57], [-0.89, -0.36, 8.95], [-7.98, -4.76, 9.07], [-9.76, -4.74, 9.68], [-7.99, -2.87, 9.81], [-0.89, -1.34, 10.37], [-2.66, -1.04, 10.83], [-7.99, -5.43, 11.31], [-9.76, -5.11, 11.76], [-2.66, -3.58, 12.28], [-7.99, -1.72, 12.46], [-2.66, -1.68, 13.06], [-9.76, -6.1, 13.19], [-7.99, -4.3, 14.56], [-2.66, -2.1, 14.57], [-0.89, -0.3, 15.94], [-7.99, -4.69, 16.08], [-9.76, -4.69, 16.68], [-7.99, -2.82, 16.84], [-0.89, -1.27, 17.37], [-2.66, -0.96, 17.84], [-7.99, -5.4, 18.28], [-9.76, -5.09, 18.75], [-2.66, -3.54, 19.28], [-7.99, -1.67, 19.44], [-2.66, -1.67, 20.04], [-9.76, -6.06, 20.18], [-7.99, -4.26, 21.55], [-2.66, -2.06, 21.56], [-0.88, -0.23, 22.94], [-7.99, -4.64, 23.06], [-2.66, -4.61, 23.68], [-7.98, -2.75, 23.83], [-0.88, -1.22, 24.36], [-2.66, -0.9, 24.82], [-7.99, -5.28, 25.31], [-9.76, -4.97, 25.75], [-2.67, -3.46, 26.32], [-7.98, -1.58, 26.43], [-2.65, -1.51, 27.02], [-9.77, -5.97, 27.2], [-2.66, -1.92, 28.54], [-3.04, -5.23, 48.43], [-7.77, -5.23, 47.65], [-1.85, -3.15, 46.83], [-7.79, -5.23, 45.18], [-1.87, -3.15, 44.37], [-3.04, -5.23, 43.55], [-1.87, -3.15, 41.87], [-3.05, -5.23, 41.06], [-7.78, -5.23, 40.25], [-3.05, -5.23, 38.57], [-7.78, -5.23, 37.76], [-1.86, -3.15, 36.95], [-7.79, -5.23, 35.27], [-1.86, -3.15, 34.41], [-3.05, -5.23, 33.64], [-1.86, -3.16, 31.99], [-3.05, -5.23, 31.14], [-7.8, -5.24, 30.36], [-6.59, -3.15, 48.43], [-4.22, -3.15, 47.65], [-5.4, -1.07, 46.83], [-4.24, -3.15, 45.18], [-5.42, -1.07, 44.37], [-6.59, -3.15, 43.55], [-5.42, -1.07, 41.87], [-6.6, -3.15, 41.06], [-4.23, -3.15, 40.25], [-6.6, -3.15, 38.57], [-4.23, -3.15, 37.76], [-5.41, -1.07, 36.95], [-4.24, -3.15, 35.27], [-5.42, -1.07, 34.41], [-6.59, -3.14, 33.64], [-5.41, -1.06, 31.99], [-6.61, -3.14, 31.1], [-4.25, -3.21, 30.49], [-3.04, -1.06, 48.43], [-0.67, -1.07, 47.65], [-5.4, -5.23, 46.83], [-0.69, -1.07, 45.18], [-5.42, -5.23, 44.37], [-3.04, -1.07, 43.55], [-5.42, -5.23, 41.87], [-3.05, -1.07, 41.06], [-0.68, -1.07, 40.25], [-3.05, -1.07, 38.57], [-0.68, -1.07, 37.76], [-5.41, -5.23, 36.95], [-0.69, -1.07, 35.27], [-5.42, -5.23, 34.41], [-3.05, -1.08, 33.64], [-5.47, -5.23, 32.0], [-3.07, -1.08, 31.12], [-0.7, -1.02, 30.51]], "relaxed_positions_A": [[-4.43, -4.37, 7.57], [-4.44, -0.36, 8.95], [-4.43, -4.76, 9.07], [-6.21, -4.74, 9.68], [-4.44, -2.87, 9.81], [-4.44, -1.34, 10.37], [-6.21, -1.04, 10.83], [-4.44, -5.43, 11.31], [-6.21, -5.11, 11.76], [-6.21, -3.58, 12.28], [-4.44, -1.72, 12.46], [-6.21, -1.68, 13.06], [-6.21, -6.1, 13.19], [-4.44, -4.3, 14.56], [-6.21, -2.1, 14.57], [-4.44, -0.3, 15.94], [-4.44, -4.69, 16.08], [-6.21, -4.69, 16.68], [-4.44, -2.82, 16.84], [-4.44, -1.27, 17.37], [-6.21, -0.96, 17.84], [-4.44, -5.4, 18.28], [-6.21, -5.09, 18.75], [-6.21, -3.54, 19.28], [-4.44, -1.67, 19.44], [-6.21, -1.67, 20.04], [-6.21, -6.06, 20.18], [-4.44, -4.26, 21.55], [-6.21, -2.06, 21.56], [-4.43, -0.24, 22.94], [-4.43, -4.64, 23.07], [-6.2, -4.63, 23.67], [-4.43, -2.75, 23.82], [-4.43, -1.22, 24.36], [-6.2, -0.9, 24.84], [-4.43, -5.32, 25.28], [-6.2, -5.01, 25.74], [-6.2, -3.47, 26.28], [-4.42, -1.6, 26.43], [-6.19, -1.58, 27.04], [-6.2, -5.97, 27.18], [-6.17, -2.05, 28.53], [-7.98, -4.37, 7.57], [-0.89, -0.36, 8.95], [-7.98, -4.76, 9.07], [-9.76, -4.74, 9.68], [-7.99, -2.87, 9.81], [-0.89, -1.34, 10.37], [-2.66, -1.04, 10.83], [-7.99, -5.43, 11.31], [-9.76, -5.11, 11.76], [-2.66, -3.58, 12.28], [-7.99, -1.72, 12.46], [-2.66, -1.68, 13.06], [-9.76, -6.1, 13.19], [-7.99, -4.3, 14.56], [-2.66, -2.1, 14.57], [-0.89, -0.3, 15.94], [-7.99, -4.69, 16.08], [-9.76, -4.69, 16.68], [-7.99, -2.82, 16.84], [-0.89, -1.27, 17.37], [-2.66, -0.96, 17.84], [-7.99, -5.4, 18.28], [-9.76, -5.09, 18.75], [-2.66, -3.54, 19.28], [-7.99, -1.67, 19.44], [-2.66, -1.67, 20.04], [-9.76, -6.06, 20.18], [-7.99, -4.26, 21.55], [-2.66, -2.06, 21.56], [-0.87, -0.24, 22.94], [-7.98, -4.64, 23.07], [-2.65, -4.62, 23.67], [-7.97, -2.75, 23.82], [-0.88, -1.22, 24.36], [-2.65, -0.9, 24.83], [-7.98, -5.32, 25.29], [-9.75, -5.01, 25.76], [-2.66, -3.48, 26.3], [-7.97, -1.61, 26.44], [-2.64, -1.57, 27.04], [-9.76, -5.98, 27.19], [-2.64, -1.97, 28.54], [-3.06, -5.23, 48.4], [-7.8, -5.23, 47.61], [-1.87, -3.15, 46.8], [-7.81, -5.23, 45.15], [-1.89, -3.15, 44.33], [-3.07, -5.23, 43.52], [-1.9, -3.15, 41.84], [-3.07, -5.23, 41.03], [-7.8, -5.23, 40.22], [-3.08, -5.23, 38.54], [-7.81, -5.23, 37.73], [-1.89, -3.15, 36.92], [-7.81, -5.23, 35.24], [-1.89, -3.15, 34.43], [-3.07, -5.23, 33.61], [-1.89, -3.15, 31.97], [-3.08, -5.23, 31.16], [-7.82, -5.24, 30.3], [-6.61, -3.15, 48.4], [-4.25, -3.15, 47.61], [-5.42, -1.07, 46.8], [-4.26, -3.15, 45.15], [-5.44, -1.07, 44.33], [-6.62, -3.15, 43.52], [-5.44, -1.07, 41.84], [-6.62, -3.15, 41.03], [-4.25, -3.15, 40.22], [-6.63, -3.15, 38.54], [-4.26, -3.15, 37.73], [-5.43, -1.07, 36.92], [-4.26, -3.15, 35.24], [-5.44, -1.07, 34.43], [-6.62, -3.14, 33.61], [-5.45, -1.06, 31.97], [-6.63, -3.15, 31.14], [-4.27, -3.19, 30.42], [-3.06, -1.06, 48.4], [-0.7, -1.07, 47.61], [-5.42, -5.23, 46.8], [-0.71, -1.07, 45.15], [-5.44, -5.23, 44.33], [-3.07, -1.07, 43.52], [-5.44, -5.23, 41.84], [-3.07, -1.07, 41.03], [-0.7, -1.07, 40.22], [-3.08, -1.07, 38.54], [-0.71, -1.07, 37.73], [-5.43, -5.23, 36.92], [-0.71, -1.07, 35.24], [-5.44, -5.23, 34.43], [-3.07, -1.07, 33.62], [-5.48, -5.23, 31.98], [-3.09, -1.07, 31.16], [-0.73, -1.01, 30.4]], "largest_force_eV_per_A": 0.066}, "run_times": ["structure search with the learned potential PET-MAD and D3 (138 atoms): 219 s on 16 vCPUs (Intel Xeon).", "r²SCAN+rVV10 potentials and edges of a bulk crystal in our DFT code, 2 runs (3 to 14 atoms): 6 to 8 s each on 16 vCPUs (AMD EPYC, Intel Xeon).", "HSE06 band edges of a bulk crystal in our DFT code, 2 runs (3 to 14 atoms): 9 to 11 s each on 16 vCPUs (AMD EPYC, Intel Xeon).", "r²SCAN+rVV10 relaxation of a slab in our DFT code, 3 runs (54 to 138 atoms): 40 to 448 s each on 16 vCPUs (AMD EPYC).", "r²SCAN+rVV10 single point of a slab in our DFT code, 3 runs (54 to 138 atoms): 26 to 159 s each on 16 vCPUs (AMD EPYC)."]}